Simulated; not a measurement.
{"title": "Ordered monolayers of R–SO₃H (R = phenyl) on bare Ni(111)", "method": "Plane-wave PAW DFT in VASP 6.6.1, at 0 K with no vibrations. rev-vdW-DF2 relaxed the structures, and r²SCAN+rVV10, optB88-vdW and BEEF-vdW are single points on those. The three vdW-DFs use VASP's recommended PAW datasets at 500 eV, and r²SCAN+rVV10 harder ones at 600 eV. The single points have real-space projectors, a dipole correction and on a metal a finer mesh of k-points than the relaxations. Smearing is Gaussian, of 0.15 eV on a metal and otherwise 0.03, and energies are extrapolated to none. At each density, rigid molecules with extended chains were packed from random starts, the learned potential PET-MAD-S with D3 relaxed and varied the best of those, and DFT relaxed the lowest few. The free molecule is the lowest of up to four conformers, with its chain extended. Further searches started with a ring lying flat on the face, and at each density also with an upright molecule beside it. That one had to stay bound to the face. The face is a ferromagnet, with collinear spins.", "known_errors": "This kind of calculation missed our marks against measured monolayers, each of which was compared at its measured density, or else at the one with the lowest energy per molecule. For 33 layers the change of work function was off by 0.5 to 0.6 eV (69 to 87%, by the functional), mostly too negative, which is about as poor as guessing one value. Only 8 of those were measured from a clean face, and there rev-vdW-DF2 was off by 0.4 eV (56%). The tilts of 22 were off by 23° (109%), mostly too large. The thicknesses of 13 were off by 18%, and the densities of 18 by 19%, both mostly too small. The energies are unchecked. A second, harder search of 55 random layers found a packing over 0.1 eV lower for 3 of them, by up to 0.3 eV (16%). It moved their changes of work function, which depend strongly on the packing, by about 0.14 eV (12%) on average, and by up to 1.6 eV. Finer k-points moved 16 layers' energies by at most 0.02 eV (0.3% on average). The layer is a perfect crystal with at most three molecules in its cell, on a flat face. So small a cell can space the heads unevenly, which overstates a layer's crowding. A real layer has disordered chains, domains and pinholes, and may rebuild the face, as thiolates do on Cu, Ag and Au by binding adatoms. The search started from the stated form of the head, with acidic protons free to move, so another form may be lower. No barrier to forming the layer, or to its falling apart, was calculated. The energies leave out the entropy that a gas loses on binding, and any solvent, so they don't by themselves say which density forms. ", "face": {"name": "bare Ni(111)", "made": "The slab was cut from the bulk crystal, with 4 atomic layers. The lowest 2 are held at the bulk's places. It keeps the lattice constants of r²SCAN+rVV10, and was relaxed again in each layer's own cell."}, "molecule": {"formula": "C₆H₆O₃S", "smiles": "OS(=O)(=O)c1ccccc1", "R": "phenyl"}, "equation": "R–SO₃H → RSO₃* + ½ H₂", "notation": "* marks what is on the face, and a negative energy is downhill from the clean face and the gas. A tilt is from the face's normal, and the thickness runs from the clean face's highest atom to each molecule's highest, both other than H, and is averaged over the cell's molecules. The change of work function is that of the vacuum level over the face, against that under the slab. The change of moment is the whole cell's spin less the clean slab's, and is uncertain by about 0.2 μB, a third of a thiolate's.", "layers": [{"molecules_per_nm²": 4.81, "area_per_molecule_Å²": 20.8, "molecules_in_the_cell": 2, "k_points": "5×8, and 4×6 in r²SCAN+rVV10", "energy_of_the_equation_per_molecule_eV": {"rev-vdW-DF2": -1.31, "r²SCAN+rVV10": -1.93, "optB88-vdW": -1.58, "BEEF-vdW": -0.78}, "energy_per_area_in_rev-vdW-DF2_eV_per_nm²": -6.3, "change_of_work_function_eV": {"rev-vdW-DF2": -2.73, "r²SCAN+rVV10": -2.74, "optB88-vdW": -2.7, "BEEF-vdW": -2.57}, "change_of_moment_per_molecule_μB": {"rev-vdW-DF2": 0.3, "r²SCAN+rVV10": 0.0, "optB88-vdW": 0.3, "BEEF-vdW": 0.2}, "work_function_of_the_clean_slab_eV": {"rev-vdW-DF2": 5.36, "r²SCAN+rVV10": 5.03, "optB88-vdW": 5.38, "BEEF-vdW": 5.28}, "tilt_of_each_tail_degrees": [0, 1], "thickness_Å": 7.0, "each_molecule's_bonds_to_the_face_Å": ["O–Ni 2.09, O–Ni 2.10, O–Ni 2.11", "O–Ni 2.10, O–Ni 2.10, O–Ni 2.11"], "packings_relaxed_with_the_potential": 80, "DFT's_other_packings_above_it_eV_per_molecule": [0.11, 0.17]}, {"molecules_per_nm²": 3.85, "area_per_molecule_Å²": 26.0, "molecules_in_the_cell": 2, "k_points": "4×9, and 3×6 in r²SCAN+rVV10", "energy_of_the_equation_per_molecule_eV": {"rev-vdW-DF2": -1.35, "r²SCAN+rVV10": -1.85, "optB88-vdW": -1.62, "BEEF-vdW": -0.96}, "energy_per_area_in_rev-vdW-DF2_eV_per_nm²": -5.2, "change_of_work_function_eV": {"rev-vdW-DF2": -1.78, "r²SCAN+rVV10": -1.76, "optB88-vdW": -1.74, "BEEF-vdW": -1.6}, "change_of_moment_per_molecule_μB": {"rev-vdW-DF2": 0.2, "r²SCAN+rVV10": 0.2, "optB88-vdW": 0.2, "BEEF-vdW": 0.2}, "work_function_of_the_clean_slab_eV": {"rev-vdW-DF2": 5.37, "r²SCAN+rVV10": 5.01, "optB88-vdW": 5.38, "BEEF-vdW": 5.28}, "tilt_of_each_tail_degrees": [49, 10], "thickness_Å": 6.6, "each_molecule's_bonds_to_the_face_Å": ["O–Ni 1.98, O–Ni 1.99", "O–Ni 2.00, O–Ni 2.07, O–Ni 2.12"], "packings_relaxed_with_the_potential": 78, "DFT's_other_packings_above_it_eV_per_molecule": [0.01, 0.03, 0.04]}, {"molecules_per_nm²": 3.21, "area_per_molecule_Å²": 31.2, "molecules_in_the_cell": 2, "k_points": "4×7, and 3×5 in r²SCAN+rVV10", "energy_of_the_equation_per_molecule_eV": {"rev-vdW-DF2": -1.88, "r²SCAN+rVV10": -2.3, "optB88-vdW": -1.95, "BEEF-vdW": -0.9}, "energy_per_area_in_rev-vdW-DF2_eV_per_nm²": -6.0, "change_of_work_function_eV": {"rev-vdW-DF2": -0.44, "r²SCAN+rVV10": -0.28, "optB88-vdW": -0.39, "BEEF-vdW": -0.24}, "change_of_moment_per_molecule_μB": {"rev-vdW-DF2": -0.6, "r²SCAN+rVV10": -0.9, "optB88-vdW": -0.5, "BEEF-vdW": -0.6}, "work_function_of_the_clean_slab_eV": {"rev-vdW-DF2": 5.36, "r²SCAN+rVV10": 5.02, "optB88-vdW": 5.38, "BEEF-vdW": 5.28}, "tilt_of_each_tail_degrees": [89, 54], "thickness_Å": 4.9, "each_molecule's_bonds_to_the_face_Å": ["C–Ni 1.99, O–Ni 1.99, O–Ni 1.99, C–Ni 2.01, C–Ni 2.06, C–Ni 2.11, C–Ni 2.12, C–Ni 2.15", "O–Ni 1.96, O–Ni 2.10"], "packings_relaxed_with_the_potential": 79, "doubts": ["Some of these results are doubtful; see the notes after them."], "notes_on_the_results": {"doubts": ["A ring has leant over, and binds the metal through its own carbons, so its values are unlike an upright layer's, which in BEEF-vdW is often the lower."]}}], "between_the_densities": {"molecules_per_nm²_with_the_lowest_energy_per_molecule": {"rev-vdW-DF2": 3.21, "r²SCAN+rVV10": 3.21, "optB88-vdW": 3.21, "BEEF-vdW": 3.85}, "one_density_is_within_0.05_eV_of_the_lowest_in_every_method": false, "energy_of_each_added_molecule_eV": {"from 3.21 to 3.85 per nm²": {"rev-vdW-DF2": 1.3, "r²SCAN+rVV10": 0.4, "optB88-vdW": 0.1, "BEEF-vdW": -1.3}, "from 3.85 to 4.81 per nm²": {"rev-vdW-DF2": -1.2, "r²SCAN+rVV10": -2.2, "optB88-vdW": -1.4, "BEEF-vdW": 0.0}}, "note": "An added molecule's energy is a small difference between two layers, which magnifies their errors several times."}, "structure_of_one_layer": {"molecules_per_nm²": 4.81, "cell_Å": [[-7.351, 4.244, 0.0], [-2.45, -4.244, 0.0], [0.0, 0.0, 30.0]], "atoms_Å": ["Ni -6.13 -0.71 1.00 held", "Ni -4.90 -1.41 3.00 held", "Ni -3.67 -2.11 5.02", "Ni -2.45 -2.83 6.96", "Ni -2.45 -2.83 1.00 held", "Ni -8.58 0.71 3.00 held", "Ni -7.35 -0.00 5.03", "Ni -6.14 -0.76 7.04", "Ni -3.68 -0.71 1.00 held", "Ni -2.45 -1.41 3.00 held", "Ni -8.56 2.11 5.03", "Ni -7.30 1.43 7.05", "Ni -4.90 1.41 1.00 held", "Ni -3.68 0.71 3.00 held", "Ni -2.45 -0.00 5.03", "Ni -1.24 -0.75 7.05", "Ni -7.35 1.41 1.00 held", "Ni -6.13 0.71 3.00 held", "Ni -4.91 -0.01 5.02", "Ni -3.71 -0.68 7.04", "Ni -1.23 -0.71 1.00 held", "Ni -7.35 2.83 3.00 held", "Ni -6.12 2.14 5.02", "Ni -4.90 1.41 6.95", "Ni -2.45 1.41 1.00 held", "Ni -1.23 0.71 3.00 held", "Ni -7.36 4.24 5.02", "Ni -8.61 -0.67 7.05", "Ni -6.13 3.54 1.00 held", "Ni -4.90 2.83 3.00 held", "Ni -3.66 2.11 5.02", "Ni -4.85 -2.82 7.05", "O -11.21 4.01 9.08", "S -9.81 4.24 9.51", "O -8.90 3.14 9.10", "O -9.30 5.57 9.11", "C -9.83 4.24 11.28", "C -10.97 3.79 11.95", "C -10.97 3.80 13.35", "C -9.85 4.24 14.05", "C -8.71 4.68 13.35", "C -8.70 4.68 11.96", "H -11.84 3.44 11.38", "H -11.86 3.46 13.88", "H -9.85 4.25 15.14", "H -7.83 5.03 13.90", "H -7.82 5.02 11.40", "O -6.45 -1.10 9.10", "S -7.34 0.00 9.51", "O -6.84 1.33 9.09", "O -8.75 -0.22 9.09", "C -7.35 0.01 11.28", "C -7.56 1.22 11.95", "C -7.60 1.21 13.35", "C -7.42 0.01 14.05", "C -7.22 -1.19 13.36", "C -7.18 -1.20 11.96", "H -7.68 2.14 11.38", "H -7.75 2.15 13.88", "H -7.44 0.01 15.14", "H -7.08 -2.12 13.90", "H -7.02 -2.12 11.40"]}, "run_times": ["rev-vdW-DF2 relaxation of a molecule in VASP, with the learned potential PET-MAD-S choosing the steps (16 atoms): 421 s on 32 vCPUs (Intel Xeon).", "single points of a molecule in VASP, in rev-vdW-DF2, optB88-vdW, BEEF-vdW (16 atoms): 269 s on 32 vCPUs (AMD EPYC).", "single points of a molecule in VASP, in r²SCAN+rVV10 (16 atoms): 225 s on 32 vCPUs (AMD EPYC).", "rev-vdW-DF2 relaxation of a molecule in VASP, with the learned potential PET-MAD-S choosing the steps (2 atoms): 160 s on 8 vCPUs (AMD EPYC).", "single points of a molecule in VASP, in rev-vdW-DF2, optB88-vdW, BEEF-vdW (2 atoms): 206 s on 8 vCPUs (AMD EPYC).", "single points of a molecule in VASP, in r²SCAN+rVV10 (2 atoms): 183 s on 8 vCPUs (AMD EPYC).", "search over packings with the learned potential PET-MAD-S and D3, 5 runs (62 to 78 atoms): 247 to 777 s each on 32 vCPUs (AMD EPYC, Intel Xeon).", "rev-vdW-DF2 relaxation in VASP, with the learned potential PET-MAD-S choosing the steps, 8 runs (62 to 78 atoms): 4,850 to 26,508 s each on 32 vCPUs (AMD EPYC, Intel Xeon).", "rev-vdW-DF2 relaxation in VASP, with the learned potential PET-MAD-S choosing the steps, 13 runs (24 to 48 atoms): 978 to 5,355 s each on 16 vCPUs (AMD EPYC, Intel Xeon).", "single points in VASP, in rev-vdW-DF2, optB88-vdW, BEEF-vdW, with spin, 10 runs (32 to 78 atoms): 3,797 to 11,097 s each on 32 vCPUs (AMD EPYC, Intel Xeon).", "single points in VASP, in r²SCAN+rVV10, with spin, 6 runs (32 to 78 atoms): 7,989 to 16,849 s each on 32 vCPUs (AMD EPYC, Intel Xeon).", "search over packings with the learned potential PET-MAD-S and D3, 2 runs (39 atoms): 198 to 226 s each on 16 vCPUs (AMD EPYC, Intel Xeon)."]}